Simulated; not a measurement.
{"formula": "Pd2AsO4", "space_group": "P-1", "property": "orbital make-up of the electronic states", "method": {"name": "r²SCAN, with Löwdin's projections of the states", "program": "our DFT code", "known_error": "In our tests on 61 crystals, our DFT code and VASP agreed within 0.05 eV on a centre and 1 point on a share nine times in ten, but another choice of orbitals often changes a share by 10 to 60% of itself, and typically moves a centre by 0.1 eV, or by 0.3 for an early metal's d and 0.7 for a metal's p."}, "notes": ["Our DFT code projects the states on free atoms' orbitals, made orthogonal by Löwdin's method, and our own script averages over energy, so counts and shares are approximate.", "A shell's centre is the mean energy of the middle 80% of its filled states, over all its element's atoms, and its marks are the means around their 10% and 90% points. Its count includes its share of the bonds, so a formally empty shell has one too.", "What a shell has below the lowest energy that is counted, as in the 2s bands of N, O and F, is left out, so its count can be short.", "Energies are from the Fermi level, and states are counted down to −12 eV, or −17 for As 4s. A shell may have gaps between its marks, so its centre is a mean and needn't be a level. Weight in a distant band can pull a mark far out, and the centre too.", "Densities of states are of both spins, and are converged to about 5%, except beside narrow peaks and in dips. Those at the Fermi level are averaged over about 0.1 eV, so beside a steep edge they take in its tail.", "The rest of the states lies in shells that aren't named, such as most elements' outer s, or in no orbital, as between the atoms. Most metals' empty p shells aren't projected on, so their neighbours' counts and shares take in part of that weight.", "The remaining notes are on the crystal's structure and ground state.", "Without a U, r²SCAN can turn an insulating oxide or halide with moments into a metal.", "r²SCAN can give a metal moments that are too large, or that the real one lacks, and can choose the wrong order."], "caution": "The crystal's structure or ground state is in some doubt; see the notes after the results.", "structure": {"cell": {"a": 5.491, "b": 6.173, "c": 6.673, "alpha": 115.12, "beta": 98.34, "gamma": 108.93}, "sites": [["Pd", "1a", 0, 0, 0], ["Pd", "1b", 0, 0, 0.5], ["Pd", "1c", 0, 0.5, 0], ["Pd", "1e", 0.5, 0.5, 0], ["As", "2i", 0.3388, 0.6803, 0.6888], ["O", "2i", 0.0377, 0.6383, 0.7728], ["O", "2i", 0.1223, 0.8869, 0.2245], ["O", "2i", 0.3273, 0.3627, 0.6542], ["O", "2i", 0.4016, 0.1729, 0.02]], "relaxed_in": "r²SCAN", "starting_structure": "a guess, made by putting other elements into another crystal's structure, and relaxing or resizing it with learned potentials"}, "values": {"filled_shells": {"Pd 4d": {"electrons_per_atom": 8.4, "centre_eV": -3.03, "lower_mark_eV": -6.4, "upper_mark_eV": -0.9}, "As 4s": {"electrons_per_atom": 1.4, "centre_eV": -8.1, "lower_mark_eV": -10.8, "upper_mark_eV": -1.7}, "As 4p": {"electrons_per_atom": 1.7, "centre_eV": -4.67, "lower_mark_eV": -7.2, "upper_mark_eV": -1.3}, "O 2p": {"electrons_per_atom": 4.9, "centre_eV": -4.41, "lower_mark_eV": -7.4, "upper_mark_eV": -1.3}}, "states_at_the_fermi_level_per_eV_per_atom": 0.28, "mean_states_per_eV_per_atom_in_ranges_from_the_fermi_level": {"−1.5 to 0 eV": 0.63, "−0.3 to 0 eV": 0.32, "0 to 0.3 eV": 0.18, "0 to 1.5 eV": 0.23}, "shares_at_the_fermi_level_percent": {"Pd 4d": 50, "O 2p": 42, "As 4p": 2, "As 4s": 1, "the rest": 6}, "states_at_the_fermi_level_per_eV_per_atom_of_its_element": {"Pd 4d": 0.5, "As 4s": 0.01, "As 4p": 0.044, "O 2p": 0.21}}, "ground_state": {"method": "r²SCAN", "program": "our DFT code", "energy_above_hull_meV_per_atom": 135, "magnetic_order": "ferromagnetic", "kind_of_order_is_decided_in_this_method": false}, "notes_on_the_results": {"notes": ["Within 1.5 eV of the Fermi level the density of states, per eV and atom and averaged over about 0.1 eV, is highest (1.05) at −1.40 eV. Within 1.5 eV of the Fermi level it is lowest (0.009) at +0.60 eV.", "The remaining notes are on the crystal's structure and ground state.", "The magnetic order is undecided, since the lowest states are too close to rank with confidence."]}, "run_times": {"this_property": ["Our DFT code, r²SCAN single point with density of states (14 atoms, 294 k-points, 2,184-point k-mesh for the density of states, spin-polarised): 9.0 min on 16 vCPUs (AMD EPYC)."]}}